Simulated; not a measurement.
{"formula": "NaMg2IO6", "space_group": "Pnnm", "property": "effective masses", "method": {"name": "r²SCAN without spin–orbit coupling or phonons, as the bare bands' conductivity masses, averaged over each edge's carriers at 300 K", "program": "The DFT code and BoltzTraP2 26.3.1", "known_error": "In our tests against HSE06 with spin–orbit coupling, r²SCAN's mean masses were 8% off for the electrons of 12 semiconductors and 13% off for the holes of nine, which were mostly too light."}, "notes": ["A carrier's mass is the harmonic mean over directions.", "The distance to the next band is the least at one k-point, among the states within 0.1 eV of the edge.", "The remaining notes are on the crystal's structure and ground state.", "The gap in r²SCAN is typically 20 to 30% too narrow, by our tests."], "structure": {"cell": {"a": 5.214, "b": 5.381, "c": 8.169}, "sites": [["Na", "2a", 0, 0, 0], ["Mg", "4f", 0, 0.5, 0.2059], ["I", "2b", 0, 0, 0.5], ["O", "4g", 0.1913, 0.3342, 0], ["O", "8h", 0.1479, 0.2068, 0.3373]], "relaxed_in": "r²SCAN", "starting_structure": "a guess, made by putting other elements into another crystal's structure, and relaxing or resizing it with learned potentials"}, "values": {"electron_mass_mₑ": 0.56, "electron_masses_by_direction_mₑ": {"along a": 0.5, "along c": 0.52, "along b": 0.68}, "electron_density_of_states_mass_mₑ": 0.54, "effective_density_of_conduction_states_at_300_K_per_cm3": 1e+19, "conduction_bottom_at": "Γ", "distance_to_the_next_conduction_band_eV": 0.78, "hole_mass_mₑ": 2.8, "hole_masses_by_direction_mₑ": {"along c": 1.8, "along b": 2.7, "along a": 8.4}, "hole_density_of_states_mass_mₑ": 3.1, "effective_density_of_valence_states_at_300_K_per_cm3": 1.3e+20, "valence_top_at": "Γ", "distance_to_the_next_valence_band_eV": 0.03}, "ground_state": {"method": "r²SCAN", "program": "dft", "energy_above_hull_meV_per_atom": 0, "magnetic_order": "none"}, "run_times": {"this_property": ["r²SCAN single point with band energies, 5 runs (20 atoms, 36 k-points): from 7 s (bands at 54 k-points) to 13 s (bands at 320 k-points) on 16 vCPUs (AMD EPYC), summing to 50 s.", "BoltzTraP2, band interpolation and Boltzmann transport (20 atoms, 3 bands, 304 irreducible k-points): 4 s on 4 vCPUs (AMD EPYC).", "Together these used 14 vCPU-minutes."]}}